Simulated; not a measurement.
{"material": "R-3m Ba₃As₂O₈(0001) on F-43m InP(110)", "family": "junctions of semiconductors and insulators", "design": {"substrate": "InP", "film": "Ba3As2O8", "fit": 1}, "method": "One abrupt interface between two stoichiometric slabs in vacuum, at 0 K, with the film strained to the substrate. Each crystal was relaxed beforehand in r²SCAN+rVV10 in VASP. The learned potential PET-MAD ranked its faces and endings, and with D3 chose the arrangement, and but for a ferromagnet set the film's thinning and inner displacements and each slab's far face, which DFT holds as they are. r²SCAN+rVV10 in our DFT code (PAW, 480 eV, dipole correction) relaxed up to 6 Å on each side of the interface, and the same atoms of each slab alone, for up to three pairs of endings. The values are those of the pair with the highest work of separation less what its two cuts cost in the potential. Band edges are those of the unstrained bulk crystals in HSE06, plus any spin–orbit shift from r²SCAN in VASP, lined up by the atoms' potentials in each slab's middle, and followed to the interface along any field there.", "check_against_measurements": {"summary": "The valence offsets were compared with published measurements on 103 pairs, whatever face was measured, and the conduction offsets on 40, many of them derived from measured gaps. They were 0.91 and 0.93 eV off (root mean square). Half of the valence offsets were within 0.38 eV, but 19 missed by over 1 eV, and the worst by 3.9 eV. Sorted afterwards, those with a face that is said to be made neutral by a partly filled plane, or with a warning of a field, did no better than predicting no change, and those with a gap of over 6 eV were about 1.2 eV off. The work and the dipole are unchecked. About a fifth of the library was added after this comparison: most of its magnets, ordered alloys and semimetals, every crystal of over 24 atoms, and those with Pr, Nd or a noble gas.", "properties": {"valence offset": {"bar": "missed, with a mean error in a change of 0.92 eV, against a bar of 0.35 and 1.76 for predicting no change", "least_change_taken_as_resolved": "0.95 eV"}, "conduction offset": {"bar": "missed, with a mean error in a change of 0.70 eV, against a bar of 0.35 and 1.42 for predicting no change", "least_change_taken_as_resolved": "0.95 eV"}}}, "known_limit": "Our DFT code often warns that a k-mesh, which is shifted off Γ, lacks the crystal's symmetry. For 107 bulk crystals with that warning, the HSE06 gaps were within 0.1 eV of VASP's. Its effect on the slabs is untested.", "warnings": ["Nothing tests whether the two crystals would react, or whether this interface could be grown. Other faces, endings or oxygen contents can give very different values."], "substrate": {"formula": "InP", "space_group": "F-43m", "lattice_lengths_A": [5.886, 5.886, 5.886], "face": "(110)", "cells_in_the_ending": 1, "outer_planes_before_relaxing": "InP, InP at 2.1 Å", "hse06_gap_eV": 1.38, "spin_orbit_coupling_included": true, "bare_ionisation_energy_eV": 5.61, "bare_electron_affinity_eV": 4.23}, "film": {"formula": "Ba3As2O8", "space_group": "R-3m", "lattice_lengths_A": [5.752, 5.752, 21.204], "face": "(0001)", "cells_in_the_ending": 1, "outer_planes_before_relaxing": "Ba, O₃ at 0.6 Å, As at 1.1 Å, BaO₂ at 2.7 Å", "hse06_gap_eV": 6.27, "spin_orbit_coupling_included": true, "bare_ionisation_energy_eV": 5.82, "bare_electron_affinity_eV": -0.45}, "fit": "4 cells of Ba₃As₂O₈(0001) on 5 of InP(110), with [1-210] along [001], in 122.5 Å² and 266 atoms; the film is strained by +4.4% and +2.3% in the plane and −1.8% along its normal", "values": {"valence_offset_eV": -2.22, "conduction_offset_eV": 2.67, "work_of_separation_J_per_m2": 0.31, "shortest_distance_across_A": 2.26, "interface_dipole_eV": -2.01, "alignment": "straddling (type I), with the lower conduction edge in InP and the higher valence edge in InP"}, "standard_errors": {}, "definitions": {"valence_offset_eV": "The film's valence edge less the substrate's.", "conduction_offset_eV": "The film's conduction edge less the substrate's.", "work_of_separation_J_per_m2": "The energy to part the interface into two relaxed slabs, with the film still strained.", "shortest_distance_across_A": "The shortest distance between an atom of the substrate and one of the film.", "interface_dipole_eV": "How far joining raises the film's levels against the substrate's, from where a common vacuum level puts them."}, "search": ["the learned potential PET-MAD, with D3's dispersion, relaxed 32 placings, and has a work of separation of 0.32 J/m² for this one", "InP ends, before relaxing and in one cell of its face, in InP, InP at 2.1 Å", "Ba₃As₂O₈ ends, before relaxing and in one cell of its face, in Ba, O₃ at 0.6 Å, As at 1.1 Å, BaO₂ at 2.7 Å"], "other_endings": [], "bonding": "shortest distance across 2.26 Å (O–In, the film's atom first); contacts within 1.17 times their covalent radii and 0.7 Å of both atoms' shortest: O–In 1.6 per nm² at 2.26–2.28 Å, Ba–P 3.3 per nm² at 3.05–3.53 Å, Ba–In 1.6 per nm² at 3.66–4.05 Å", "structure": {"cell_A": [[0.0, 5.886, 0.0], [-20.81, 0.0, 0.0], [0.0, 0.0, 56.0]], "symbols": "In P In P In P In P In P In P In P In P In P In P In P In P In P In P In P In P In P In P In P In P In P In P In P In P In P In P In P In P In P In P In P In P In P In P In P In P In P In P In P In P In P In P In P In P In P In P In P In P In P In P In P In P In P In P In P Ba O O O As O Ba O As O O O Ba Ba O O O As O Ba O As O O O Ba Ba O O O As O Ba O As O O O Ba Ba O O O As O Ba O As O O O Ba Ba O O O As O Ba O As O O O Ba Ba O O O As O Ba O As O O O Ba Ba O O O As O Ba O As O O O Ba Ba O O O As O Ba O As O O O Ba Ba O O O As O Ba O As O O O Ba Ba O O O As O Ba O As O O O Ba Ba O O O As O Ba O As O O O Ba Ba O O O As O Ba O As O O O Ba", "substrate_atoms": 110, "positions_from_the_learned_potential_A": [[-16.65, 5.47, 7.32], [-14.57, 4.23, 6.65], [-14.56, 2.93, 8.88], [-16.65, 1.47, 8.98], [-16.65, 5.87, 11.07], [-14.57, 4.38, 11.01], [-14.57, 2.94, 13.12], [-16.65, 1.47, 13.12], [-16.65, 0.0, 15.2], [-14.57, 4.41, 15.2], [-14.57, 2.94, 17.28], [-16.65, 1.47, 17.28], [-16.65, 0.0, 19.36], [-14.57, 4.41, 19.36], [-14.57, 2.94, 21.44], [-16.65, 1.47, 21.44], [-16.68, 5.86, 23.46], [-14.57, 4.41, 23.51], [-14.57, 2.94, 25.59], [-16.68, 1.54, 25.49], [-16.6, 5.53, 27.09], [-14.57, 4.25, 27.8], [-12.49, 5.47, 7.32], [-10.41, 4.23, 6.65], [-10.4, 2.93, 8.88], [-12.48, 1.47, 8.98], [-12.48, 5.87, 11.07], [-10.4, 4.38, 11.01], [-10.41, 2.94, 13.12], [-12.49, 1.47, 13.12], [-12.49, 0.0, 15.2], [-10.41, 4.41, 15.2], [-10.41, 2.94, 17.28], [-12.49, 1.47, 17.28], [-12.49, 0.0, 19.36], [-10.41, 4.41, 19.36], [-10.41, 2.94, 21.44], [-12.49, 1.47, 21.44], [-12.49, 5.87, 23.46], [-10.42, 4.41, 23.5], [-10.41, 2.92, 25.58], [-12.5, 1.47, 25.56], [-12.48, 5.42, 27.15], [-10.38, 4.26, 27.77], [-8.33, 5.47, 7.32], [-6.24, 4.23, 6.65], [-6.24, 2.93, 8.88], [-8.32, 1.47, 8.98], [-8.32, 5.87, 11.07], [-6.24, 4.38, 11.01], [-6.24, 2.94, 13.12], [-8.32, 1.47, 13.12], [-8.32, 0.0, 15.2], [-6.24, 4.41, 15.2], [-6.24, 2.94, 17.28], [-8.32, 1.47, 17.28], [-8.32, 0.0, 19.36], [-6.24, 4.41, 19.36], [-6.24, 2.94, 21.44], [-8.32, 1.47, 21.44], [-8.29, 5.82, 23.43], [-6.19, 4.41, 23.51], [-6.13, 2.91, 25.59], [-8.3, 1.55, 25.41], [-8.38, 5.55, 26.98], [-6.41, 4.24, 27.71], [-4.16, 5.47, 7.32], [-2.08, 4.23, 6.65], [-2.08, 2.93, 8.88], [-4.16, 1.47, 8.98], [-4.16, 5.87, 11.07], [-2.08, 4.38, 11.01], [-2.08, 2.94, 13.12], [-4.16, 1.47, 13.12], [-4.16, 0.0, 15.2], [-2.08, 4.41, 15.2], [-2.08, 2.94, 17.28], [-4.16, 1.47, 17.28], [-4.16, 0.0, 19.36], [-2.08, 4.41, 19.36], [-2.08, 2.94, 21.44], [-4.16, 1.47, 21.44], [-4.12, 0.06, 23.63], [-2.1, 4.38, 23.56], [-2.09, 3.03, 25.77], [-4.11, 1.41, 25.84], [-4.29, 5.57, 27.91], [-2.08, 4.33, 27.95], [-0.0, 5.47, 7.32], [-18.73, 4.23, 6.65], [-18.73, 2.93, 8.88], [-20.81, 1.47, 8.98], [-20.81, 5.87, 11.07], [-18.73, 4.38, 11.01], [-18.73, 2.94, 13.12], [0.0, 1.47, 13.12], [0.0, 0.0, 15.2], [-18.73, 4.41, 15.2], [-18.73, 2.94, 17.28], [0.0, 1.47, 17.28], [0.0, 0.0, 19.36], [-18.73, 4.41, 19.36], [-18.73, 2.94, 21.44], [0.0, 1.47, 21.44], [-0.06, 0.03, 23.61], [-18.78, 4.42, 23.49], [-18.86, 2.91, 25.55], [-0.07, 1.43, 25.79], [-20.78, 5.75, 27.94], [-18.7, 4.32, 27.62], [-5.97, 1.7, 49.35], [-3.47, 3.27, 48.94], [-3.45, 0.15, 48.92], [-5.85, 4.67, 48.89], [-4.24, 4.65, 48.34], [-6.0, 1.73, 46.95], [-2.52, 1.71, 46.9], [-4.2, 4.64, 46.65], [-5.98, 1.72, 45.26], [-1.61, 0.16, 44.73], [-1.56, 3.26, 44.72], [-4.37, 1.68, 44.74], [-4.25, 4.66, 44.15], [-2.51, 1.71, 42.57], [-5.15, 0.32, 41.99], [-5.2, 3.11, 42.0], [-2.39, 4.69, 41.98], [-5.98, 1.71, 41.43], [-2.53, 1.73, 40.05], [-4.25, 4.66, 39.89], [-0.76, 4.64, 39.73], [-2.51, 1.72, 38.35], [-3.34, 3.11, 37.79], [-3.29, 0.32, 37.78], [-0.9, 1.68, 37.8], [-5.99, 1.72, 37.21], [-4.24, 4.65, 35.63], [-1.74, 0.32, 34.95], [-1.61, 3.1, 35.05], [-4.11, 1.83, 35.1], [-2.51, 1.76, 34.48], [-4.69, 5.3, 32.81], [-5.89, 1.81, 32.85], [-2.64, 1.92, 32.82], [-4.15, 4.85, 31.27], [-4.51, 0.21, 30.09], [-4.89, 3.4, 30.81], [-2.48, 4.69, 31.2], [-2.39, 2.05, 30.36], [-0.77, 4.64, 49.35], [-19.07, 0.32, 48.94], [-19.06, 3.1, 48.92], [-0.65, 1.73, 48.89], [-19.85, 1.71, 48.34], [-0.8, 4.67, 46.95], [-18.13, 4.66, 46.9], [-19.81, 1.69, 46.65], [-0.78, 4.66, 45.26], [-17.22, 3.11, 44.73], [-17.17, 0.32, 44.72], [-19.97, 4.62, 44.74], [-19.86, 1.72, 44.15], [-18.12, 4.65, 42.57], [-20.76, 3.26, 41.99], [-20.81, 0.16, 42.0], [-18.0, 1.75, 41.98], [-0.78, 4.65, 41.43], [-18.14, 4.67, 40.05], [-19.86, 1.71, 39.89], [-16.36, 1.7, 39.73], [-18.12, 4.66, 38.35], [-18.95, 0.16, 37.79], [-18.9, 3.26, 37.78], [-16.51, 4.62, 37.8], [-0.79, 4.66, 37.21], [-19.85, 1.71, 35.63], [-17.32, 3.19, 35.09], [-17.34, 0.13, 35.06], [-19.74, 4.59, 35.17], [-18.14, 4.59, 34.59], [-20.2, 1.22, 32.75], [-0.54, 4.66, 32.88], [-18.27, 4.5, 32.91], [-19.8, 1.63, 31.15], [-20.42, 3.16, 30.81], [-20.62, 0.52, 30.07], [-18.14, 1.53, 30.9], [-17.76, 4.45, 30.53], [-16.38, 1.7, 49.35], [-13.87, 3.27, 48.94], [-13.85, 0.15, 48.92], [-16.26, 4.67, 48.89], [-14.65, 4.65, 48.34], [-16.41, 1.73, 46.95], [-12.93, 1.71, 46.9], [-14.61, 4.64, 46.65], [-16.39, 1.72, 45.26], [-12.01, 0.16, 44.73], [-11.96, 3.26, 44.72], [-14.77, 1.68, 44.74], [-14.66, 4.66, 44.15], [-12.91, 1.71, 42.57], [-15.56, 0.32, 41.99], [-15.6, 3.11, 42.0], [-12.8, 4.69, 41.98], [-16.38, 1.71, 41.43], [-12.94, 1.73, 40.05], [-14.65, 4.66, 39.89], [-11.16, 4.64, 39.73], [-12.92, 1.72, 38.35], [-13.75, 3.11, 37.79], [-13.7, 0.32, 37.78], [-11.3, 1.68, 37.8], [-16.39, 1.72, 37.21], [-14.65, 4.65, 35.63], [-12.14, 0.32, 35.07], [-12.1, 3.11, 35.05], [-14.54, 1.76, 35.08], [-12.93, 1.72, 34.52], [-14.75, 4.94, 33.17], [-16.24, 1.58, 32.92], [-12.98, 1.72, 32.83], [-14.56, 4.73, 31.5], [-15.34, 0.16, 30.76], [-15.35, 3.29, 31.07], [-12.95, 4.63, 31.02], [-12.88, 1.94, 30.39], [-11.18, 4.64, 49.35], [-8.67, 0.32, 48.94], [-8.65, 3.1, 48.92], [-11.05, 1.73, 48.89], [-9.44, 1.71, 48.34], [-11.2, 4.67, 46.95], [-7.72, 4.66, 46.9], [-9.41, 1.69, 46.65], [-11.19, 4.66, 45.26], [-6.81, 3.11, 44.73], [-6.76, 0.32, 44.72], [-9.57, 4.62, 44.74], [-9.46, 1.72, 44.15], [-7.71, 4.65, 42.57], [-10.35, 3.26, 41.99], [-10.4, 0.16, 42.0], [-7.6, 1.75, 41.98], [-11.18, 4.65, 41.43], [-7.74, 4.67, 40.05], [-9.45, 1.71, 39.89], [-5.96, 1.7, 39.73], [-7.72, 4.66, 38.35], [-8.54, 0.16, 37.79], [-8.5, 3.26, 37.78], [-6.1, 4.62, 37.8], [-11.19, 4.66, 37.21], [-9.44, 1.71, 35.63], [-6.79, 3.29, 35.07], [-6.93, 0.18, 35.0], [-9.3, 4.58, 35.16], [-7.71, 4.63, 34.54], [-9.63, 1.32, 33.19], [-11.11, 4.71, 32.98], [-7.85, 4.46, 32.87], [-9.5, 1.53, 31.52], [-10.32, 2.95, 31.06], [-10.23, 0.21, 30.77], [-7.88, 1.65, 31.03], [-8.06, 4.38, 30.45]], "relaxed_positions_A": [[-16.65, 5.47, 7.32], [-14.57, 4.23, 6.65], [-14.56, 2.93, 8.88], [-16.65, 1.47, 8.98], [-16.65, 5.87, 11.07], [-14.57, 4.38, 11.01], [-14.57, 2.94, 13.12], [-16.65, 1.47, 13.12], [-16.65, 0.0, 15.2], [-14.57, 4.41, 15.2], [-14.57, 2.94, 17.28], [-16.65, 1.47, 17.28], [-16.65, 0.0, 19.36], [-14.57, 4.41, 19.36], [-14.57, 2.94, 21.44], [-16.65, 1.47, 21.44], [-16.68, 5.85, 23.47], [-14.57, 4.41, 23.51], [-14.58, 2.94, 25.6], [-16.68, 1.54, 25.49], [-16.6, 5.55, 27.1], [-14.57, 4.23, 27.82], [-12.49, 5.47, 7.32], [-10.41, 4.23, 6.65], [-10.4, 2.93, 8.88], [-12.48, 1.47, 8.98], [-12.48, 5.87, 11.07], [-10.4, 4.38, 11.01], [-10.41, 2.94, 13.12], [-12.49, 1.47, 13.12], [-12.49, 0.0, 15.2], [-10.41, 4.41, 15.2], [-10.41, 2.94, 17.28], [-12.49, 1.47, 17.28], [-12.49, 0.0, 19.36], [-10.41, 4.41, 19.36], [-10.41, 2.94, 21.44], [-12.49, 1.47, 21.44], [-12.49, 5.88, 23.47], [-10.42, 4.41, 23.51], [-10.4, 2.93, 25.6], [-12.49, 1.47, 25.58], [-12.48, 5.4, 27.16], [-10.37, 4.24, 27.79], [-8.33, 5.47, 7.32], [-6.24, 4.23, 6.65], [-6.24, 2.93, 8.88], [-8.32, 1.47, 8.98], [-8.32, 5.87, 11.07], [-6.24, 4.38, 11.01], [-6.24, 2.94, 13.12], [-8.32, 1.47, 13.12], [-8.32, 0.0, 15.2], [-6.24, 4.41, 15.2], [-6.24, 2.94, 17.28], [-8.32, 1.47, 17.28], [-8.32, 0.0, 19.36], [-6.24, 4.41, 19.36], [-6.24, 2.94, 21.44], [-8.32, 1.47, 21.44], [-8.3, 5.82, 23.43], [-6.18, 4.41, 23.52], [-6.13, 2.92, 25.59], [-8.29, 1.55, 25.42], [-8.36, 5.55, 26.99], [-6.4, 4.21, 27.74], [-4.16, 5.47, 7.32], [-2.08, 4.23, 6.65], [-2.08, 2.93, 8.88], [-4.16, 1.47, 8.98], [-4.16, 5.87, 11.07], [-2.08, 4.38, 11.01], [-2.08, 2.94, 13.12], [-4.16, 1.47, 13.12], [-4.16, 0.0, 15.2], [-2.08, 4.41, 15.2], [-2.08, 2.94, 17.28], [-4.16, 1.47, 17.28], [-4.16, 0.0, 19.36], [-2.08, 4.41, 19.36], [-2.08, 2.94, 21.44], [-4.16, 1.47, 21.44], [-4.12, 0.06, 23.62], [-2.1, 4.38, 23.57], [-2.09, 3.04, 25.78], [-4.12, 1.4, 25.85], [-4.29, 5.56, 27.9], [-2.07, 4.32, 27.97], [-0.0, 5.47, 7.32], [-18.73, 4.23, 6.65], [-18.73, 2.93, 8.88], [-20.81, 1.47, 8.98], [-20.81, 5.87, 11.07], [-18.73, 4.38, 11.01], [-18.73, 2.94, 13.12], [0.0, 1.47, 13.12], [0.0, 0.0, 15.2], [-18.73, 4.41, 15.2], [-18.73, 2.94, 17.28], [0.0, 1.47, 17.28], [0.0, 0.0, 19.36], [-18.73, 4.41, 19.36], [-18.73, 2.94, 21.44], [0.0, 1.47, 21.44], [-0.06, 0.04, 23.61], [-18.78, 4.43, 23.5], [-18.87, 2.92, 25.55], [-0.08, 1.43, 25.79], [-20.76, 5.73, 27.92], [-18.69, 4.3, 27.64], [-5.97, 1.7, 49.34], [-3.46, 3.26, 48.93], [-3.45, 0.15, 48.91], [-5.85, 4.67, 48.89], [-4.24, 4.65, 48.34], [-6.0, 1.73, 46.95], [-2.52, 1.71, 46.89], [-4.2, 4.64, 46.64], [-5.98, 1.72, 45.26], [-1.61, 0.16, 44.72], [-1.56, 3.26, 44.71], [-4.36, 1.68, 44.74], [-4.25, 4.66, 44.14], [-2.51, 1.71, 42.57], [-5.15, 0.32, 41.99], [-5.2, 3.11, 42.0], [-2.39, 4.69, 41.97], [-5.98, 1.71, 41.42], [-2.53, 1.73, 40.04], [-4.25, 4.66, 39.88], [-0.75, 4.64, 39.73], [-2.51, 1.72, 38.35], [-3.34, 3.11, 37.78], [-3.29, 0.32, 37.77], [-0.9, 1.68, 37.8], [-5.99, 1.72, 37.2], [-4.24, 4.65, 35.63], [-1.75, 0.31, 34.95], [-1.61, 3.09, 35.06], [-4.11, 1.83, 35.1], [-2.51, 1.76, 34.49], [-4.69, 5.3, 32.81], [-5.88, 1.81, 32.85], [-2.65, 1.93, 32.82], [-4.15, 4.85, 31.27], [-4.52, 0.21, 30.1], [-4.89, 3.4, 30.82], [-2.48, 4.69, 31.21], [-2.38, 2.04, 30.36], [-0.77, 4.64, 49.34], [-19.07, 0.32, 48.93], [-19.05, 3.09, 48.91], [-0.65, 1.73, 48.89], [-19.85, 1.71, 48.34], [-0.8, 4.67, 46.95], [-18.13, 4.66, 46.89], [-19.81, 1.69, 46.64], [-0.78, 4.66, 45.26], [-17.21, 3.11, 44.72], [-17.17, 0.32, 44.71], [-19.97, 4.62, 44.74], [-19.86, 1.72, 44.14], [-18.11, 4.65, 42.57], [-20.76, 3.26, 41.99], [-20.8, 0.16, 42.0], [-18.0, 1.75, 41.97], [-0.77, 4.65, 41.42], [-18.14, 4.67, 40.04], [-19.85, 1.71, 39.88], [-16.36, 1.7, 39.73], [-18.12, 4.66, 38.35], [-18.95, 0.16, 37.78], [-18.9, 3.26, 37.77], [-16.5, 4.62, 37.8], [-0.78, 4.66, 37.2], [-19.85, 1.71, 35.63], [-17.32, 3.19, 35.1], [-17.34, 0.12, 35.07], [-19.74, 4.59, 35.18], [-18.14, 4.59, 34.6], [-20.2, 1.23, 32.75], [-0.53, 4.65, 32.89], [-18.26, 4.51, 32.93], [-19.8, 1.63, 31.14], [-20.39, 3.18, 30.82], [-20.64, 0.54, 30.07], [-18.14, 1.52, 30.9], [-17.75, 4.44, 30.54], [-16.38, 1.7, 49.34], [-13.87, 3.26, 48.93], [-13.85, 0.15, 48.91], [-16.26, 4.67, 48.89], [-14.64, 4.65, 48.34], [-16.41, 1.73, 46.95], [-12.92, 1.71, 46.89], [-14.61, 4.64, 46.64], [-16.39, 1.72, 45.26], [-12.01, 0.16, 44.72], [-11.96, 3.26, 44.71], [-14.77, 1.68, 44.74], [-14.66, 4.66, 44.14], [-12.91, 1.71, 42.57], [-15.55, 0.32, 41.99], [-15.6, 3.11, 42.0], [-12.8, 4.69, 41.97], [-16.38, 1.71, 41.42], [-12.94, 1.73, 40.04], [-14.65, 4.66, 39.88], [-11.16, 4.64, 39.73], [-12.92, 1.72, 38.35], [-13.74, 3.11, 37.78], [-13.7, 0.32, 37.77], [-11.3, 1.68, 37.8], [-16.39, 1.72, 37.2], [-14.64, 4.65, 35.63], [-12.15, 0.32, 35.07], [-12.1, 3.11, 35.06], [-14.54, 1.76, 35.09], [-12.93, 1.72, 34.53], [-14.74, 4.94, 33.17], [-16.23, 1.57, 32.92], [-12.99, 1.72, 32.84], [-14.55, 4.73, 31.5], [-15.33, 0.15, 30.76], [-15.33, 3.28, 31.07], [-12.94, 4.64, 31.02], [-12.87, 1.94, 30.39], [-11.17, 4.64, 49.34], [-8.67, 0.32, 48.93], [-8.65, 3.09, 48.91], [-11.05, 1.73, 48.89], [-9.44, 1.71, 48.34], [-11.2, 4.67, 46.95], [-7.72, 4.66, 46.89], [-9.4, 1.69, 46.64], [-11.18, 4.66, 45.26], [-6.81, 3.11, 44.72], [-6.76, 0.32, 44.71], [-9.57, 4.62, 44.74], [-9.46, 1.72, 44.14], [-7.71, 4.65, 42.57], [-10.35, 3.26, 41.99], [-10.4, 0.16, 42.0], [-7.59, 1.75, 41.97], [-11.18, 4.65, 41.42], [-7.73, 4.67, 40.04], [-9.45, 1.71, 39.88], [-5.96, 1.7, 39.73], [-7.72, 4.66, 38.35], [-8.54, 0.16, 37.78], [-8.49, 3.26, 37.77], [-6.1, 4.62, 37.8], [-11.19, 4.66, 37.2], [-9.44, 1.71, 35.63], [-6.79, 3.29, 35.07], [-6.93, 0.19, 35.0], [-9.3, 4.58, 35.16], [-7.71, 4.63, 34.55], [-9.64, 1.32, 33.19], [-11.11, 4.71, 32.98], [-7.86, 4.47, 32.88], [-9.5, 1.53, 31.52], [-10.32, 2.94, 31.06], [-10.24, 0.21, 30.77], [-7.88, 1.64, 31.04], [-8.05, 4.37, 30.45]], "largest_force_eV_per_A": 0.042}, "notes_on_the_results": {"warnings": ["In the slab of Ba₃As₂O₈, the elements' potentials have shifted from the bulk's by amounts that differ by 0.25 eV, and their mean places its edges."]}, "run_times": ["structure search with the learned potential PET-MAD and D3 (266 atoms): 871 s on 16 vCPUs (AMD EPYC).", "r²SCAN+rVV10 potentials and edges of a bulk crystal in our DFT code, 2 runs (2 to 13 atoms): 8 to 13 s each on 16 vCPUs (AMD EPYC, Intel Xeon).", "HSE06 band edges of a bulk crystal in our DFT code, 2 runs (2 to 13 atoms): 15 to 19 s each on 16 vCPUs (AMD EPYC, Intel Xeon).", "r²SCAN+rVV10 relaxation of a slab in our DFT code (266 atoms): 1,142 s on 60 vCPUs (AMD EPYC).", "r²SCAN+rVV10 single point of a slab in our DFT code (266 atoms): 319 s on 60 vCPUs (AMD EPYC).", "r²SCAN+rVV10 relaxation of a slab in our DFT code, 2 runs (110 to 156 atoms): 213 to 535 s each on 16 vCPUs (AMD EPYC, Intel Xeon).", "r²SCAN+rVV10 single point of a slab in our DFT code, 2 runs (110 to 156 atoms): 101 to 156 s each on 16 vCPUs (AMD EPYC)."]}